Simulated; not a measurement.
{"material": "P2₁/m ZrTe₃(001) on R-3m CuFeO₂(01-12)", "family": "metals on semiconductors and insulators", "design": {"substrate": "CuFeO2", "film": "ZrTe3", "fit": 1}, "method": "One abrupt interface between two stoichiometric slabs in vacuum, at 0 K, with the film strained to the substrate. Indices are on the axes of each space group's standard setting. Each crystal was relaxed beforehand in r²SCAN+rVV10 in VASP. The learned potential PET-MAD ranked its faces and endings, and with D3 chose the arrangement, and but for magnetic metals and some other magnets set the film's thinning and inner displacements and each slab's far face, which DFT holds as they are. r²SCAN+rVV10 in our DFT code (PAW, 480 eV, dipole correction) relaxed up to 6 Å on each side of the interface, and the same atoms of each slab alone, for up to three pairs of endings. The values are those of the pair with the highest work of separation less the cost of its two cuts, which is the potential's less what the bare slabs gain in DFT. Band edges are those of the unstrained bulk crystals in HSE06, plus any spin–orbit shift from r²SCAN in VASP, lined up by the atoms' potentials in each slab's middle, and followed to the interface along any field there.", "check_against_measurements": {"summary": "The barriers were compared with published measurements on 249 pairs, whatever face was measured and with a pair's two barriers related by its measured gap, and were 0.45 eV off for electrons and 0.53 for holes (root mean square), with the largest misses on wide gaps. Their differences between two substrates under one metal beat predicting none, though for electrons only narrowly without the gaps of over 5 eV, but those between two metals on one substrate didn't: they were 0.44 eV off against 0.38, though 70% of those measured at 0.2 eV or more had the right sign. The works were compared with those of 62 pairs, mostly from liquid drops on ceramics or glass and then raised by 28% (the median by which the solid metals' calculated surface energies exceed their liquids' measured surface tensions), and were 0.76 J/m² too high on average, most of all on nitrides, SiC and diamond, and their differences were worse than predicting none (1.04 against 0.54 J/m²). The dipole is unchecked. Where two metals' barriers were calculated to differ by 0.65 eV or more, the measured difference was typically a third of that, so a ranking of metals is the calculation's, and may not hold in real contacts. The 25 electron barriers that were calculated at 0.6 eV or less, with 1.5 eV or more for holes, were 0.5 eV too low on average. About a fifth of the library was added after this comparison: most of its magnets, ordered alloys and semimetals, every crystal of over 24 atoms, and those with Pr, Nd or a noble gas. Eleven electron barriers with those metals, seven of them Cr's, were then 0.77 eV off, or 0.43 without Cr on BN, which was 2.2 eV too low. Three more were stopped unfinished.", "properties": {"electron barrier": {"bar": "missed, with an error in a change of substrate of 0.63 eV, against a bar of 0.40 and 1.31 for predicting no change", "least_change_taken_as_resolved": "0.65 eV"}, "hole barrier": {"bar": "missed, with an error in a change of substrate of 0.80 eV, against a bar of 0.40 and 1.71 for predicting no change", "least_change_taken_as_resolved": "0.8 eV"}}, "failed": {"a barrier's change between two metals on one substrate": "an error of 0.44 eV, against a bar of 0.40 and 0.38 for predicting no change", "work of separation": "an error in a change of 1.04 J/m², against a bar of 0.45 and 0.54 for predicting no change"}}, "known_limit": "Against measurements of liquid metals on crystals with a gap, this method's works of separation did worse than predicting no change. They are those of ideal, clean faces, and can be many times the measured ones, above all on diamond, SiC and nitrides. Our DFT code often warns that a k-mesh, which is shifted off Γ, lacks the crystal's symmetry. For 107 bulk crystals with that warning, the HSE06 gaps were within 0.1 eV of VASP's. Its effect on the slabs is untested.", "warnings": ["HSE06 can miss a magnet's gap by over 1 eV. It makes those of iron(III)'s and chromium(III)'s oxides too wide, and those of manganese(II)'s compounds too narrow.", "Nothing tests how far the two crystals would react in time, or whether this interface could be grown. Other faces, endings or oxygen contents can give very different values."], "caution": "Some of these results are doubtful; see the notes after them.", "substrate": {"formula": "CuFeO2", "space_group": "R-3m", "lattice_lengths_A": [3.002, 3.002, 17.233], "face": "(01-12)", "cells_in_the_ending": 1, "outer_planes_before_relaxing": "O₂, Cu₂Fe₂ at 0.5 Å, O₂ at 1.1 Å, O₂ at 2.5 Å", "on_the_relaxed_bare_face": "each element's outermost atom lies at a depth of 0.0 Å for O, 0.5 Å for Fe and 0.6 Å for Cu", "hse06_gap_eV": 1.72, "r2scan_rvv10_gap_without_spin_orbit_coupling_eV": 0.54, "spin_orbit_coupling_included": false, "bare_ionisation_energy_eV": 5.77, "bare_electron_affinity_eV": 4.05}, "film": {"formula": "ZrTe3", "space_group": "P2_1/m", "lattice_lengths_A": [5.916, 3.972, 10.22], "face": "(001)", "cells_in_the_ending": 1, "outer_planes_before_relaxing": "Te₂, Zr at 1.7 Å, Te at 2.9 Å", "on_the_relaxed_bare_face": "each element's outermost atom lies at a depth of 0.0 Å for Te and 1.7 Å for Zr", "note": "The lattice lengths are the unstrained crystal's, and the bare levels the strained film's.", "bare_work_function_eV": 4.89}, "fit": "3 cells of ZrTe₃(001) on 2 of CuFeO₂(01-12), with [100] along [2-1-10], in 72.0 Å² and 192 atoms; the film is strained by +1.5% and +0.7% in the plane and −0.1% along its normal", "values": {"electron_barrier_eV": 0.97, "hole_barrier_eV": 0.75, "work_of_separation_J_per_m2": 0.46, "shortest_distance_across_A": 3.09, "interface_dipole_eV": -0.14}, "standard_errors": {}, "definitions": {"electron_barrier_eV": "The substrate's conduction edge less the Fermi level.", "hole_barrier_eV": "The Fermi level less the substrate's valence edge.", "work_of_separation_J_per_m2": "The energy to part the interface into two relaxed slabs, with the film still strained.", "shortest_distance_across_A": "The shortest distance between an atom of the substrate and one of the film.", "interface_dipole_eV": "How far joining raises the film's levels against the substrate's, from where a common vacuum level puts them."}, "search": ["the learned potential PET-MAD, with D3's dispersion, relaxed 32 placings, and has a work of separation of 0.47 J/m² for this one", "CuFeO₂ ends, before relaxing and in one cell of its face, in O₂, Cu₂Fe₂ at 0.5 Å, O₂ at 1.1 Å, O₂ at 2.5 Å", "ZrTe₃ ends, before relaxing and in one cell of its face, in Te₂, Zr at 1.7 Å, Te at 2.9 Å", "the potential has no spin, and was given Ga in place of Fe"], "other_endings": [], "bonding": "shortest distance across 3.09 Å (Te–Fe, the film's atom first); contacts within 1.17 times their covalent radii and 0.7 Å of both atoms' shortest: Te–Fe 2.8 per nm² at 3.09 Å", "magnetism": ["bulk CuFeO₂ is antiferromagnetic, with 4.1 µB on Fe, which came lowest from 4 collinear starts in VASP's r²SCAN before it was relaxed, though another nearly ties with it; longer and non-collinear orders weren't tried, and the real crystal's may differ", "in our DFT code's spheres, which differ from VASP's, its magnetic atoms nearest the interface have 3.7 µB on Fe, against 3.7 µB on Fe at the bare face; inside the slab they have 3.9 µB on Fe", "CuFeO₂'s cells are counted as magnetic ones, and its slab's moments needn't cancel", "CuFeO₂'s edges leave out spin–orbit coupling", "with spins started as in the bulk, the joined cell has −0.2 µB, and its parts 0.0"], "moments_of_the_structures_atoms_bohr_magnetons": [-0.3, 0.3, -0.01, 3.73, 0.01, -3.72, -0.27, 0.27, -0.33, 0.33, 0.01, 3.88, -0.01, -3.88, -0.3, 0.3, -0.3, 0.3, 0.0, 3.86, -0.0, -3.86, -0.29, 0.29, -0.29, 0.29, 0.0, 3.9, -0.0, -3.9, -0.3, 0.3, -0.3, 0.3, 0.0, 3.9, -0.0, -3.9, -0.3, 0.3, -0.3, 0.3, 0.0, 3.9, -0.0, -3.9, -0.3, 0.3, -0.29, 0.29, -0.0, 3.9, 0.0, -3.89, -0.3, 0.3, -0.29, 0.28, -0.01, 3.88, 0.01, -3.88, -0.32, 0.32, -0.26, 0.25, 0.02, 3.68, -0.02, -3.7, -0.27, 0.25, -0.3, 0.3, -0.01, 3.73, 0.01, -3.72, -0.27, 0.27, -0.33, 0.33, 0.01, 3.88, -0.01, -3.88, -0.3, 0.3, -0.3, 0.3, 0.0, 3.86, -0.0, -3.86, -0.29, 0.29, -0.29, 0.29, 0.0, 3.9, -0.0, -3.9, -0.3, 0.3, -0.3, 0.3, 0.0, 3.9, -0.0, -3.9, -0.3, 0.3, -0.3, 0.3, 0.0, 3.9, -0.0, -3.9, -0.3, 0.3, -0.29, 0.29, -0.0, 3.9, 0.0, -3.89, -0.3, 0.3, -0.29, 0.28, -0.01, 3.88, 0.01, -3.88, -0.32, 0.32, -0.26, 0.25, 0.01, 3.68, -0.02, -3.7, -0.27, 0.26, -0.0, 0.0, -0.0, 0.0, 0.0, -0.0, -0.0, 0.0, 0.0, 0.0, 0.0, 0.0, -0.0, -0.0, -0.03, -0.03, 0.0, 0.0, 0.0, 0.0, 0.0, -0.0, 0.0, -0.0, 0.0, 0.0, -0.0, -0.0, -0.01, 0.01, -0.0, -0.0, -0.0, -0.0, 0.0, 0.0, -0.0, -0.0, 0.0, -0.0, -0.01, -0.01, -0.0, -0.0, 0.0, -0.01, 0.02, 0.02], "structure": {"cell_A": [[6.003, 0.0, 0.0], [0.0, 12.0, 0.0], [0.0, 0.0, 53.76]], "symbols": "O O Cu Fe Cu Fe O O O O Cu Fe Cu Fe O O O O Cu Fe Cu Fe O O O O Cu Fe Cu Fe O O O O Cu Fe Cu Fe O O O O Cu Fe Cu Fe O O O O Cu Fe Cu Fe O O O O Cu Fe Cu Fe O O O O Cu Fe Cu Fe O O O O Cu Fe Cu Fe O O O O Cu Fe Cu Fe O O O O Cu Fe Cu Fe O O O O Cu Fe Cu Fe O O O O Cu Fe Cu Fe O O O O Cu Fe Cu Fe O O O O Cu Fe Cu Fe O O O O Cu Fe Cu Fe O O O O Cu Fe Cu Fe O O Te Te Zr Te Te Zr Te Te Te Te Zr Te Te Zr Te Te Te Te Zr Te Te Zr Te Te Te Te Zr Te Te Zr Te Te Te Te Zr Te Te Zr Te Te Te Te Zr Te Te Zr Te Te", "substrate_atoms": 144, "positions_from_the_learned_potential_A": [[1.5, 4.73, 6.93], [1.5, 10.73, 6.93], [1.5, 8.95, 7.49], [3.0, 11.74, 7.5], [1.5, 2.95, 7.49], [3.0, 5.74, 7.5], [1.5, 7.11, 7.86], [1.5, 1.11, 7.86], [3.0, 5.5, 9.41], [3.0, 11.5, 9.41], [3.0, 9.72, 9.9], [1.5, 0.74, 9.83], [3.0, 3.72, 9.9], [1.5, 6.73, 9.83], [3.0, 7.93, 10.37], [3.0, 1.93, 10.37], [1.5, 6.24, 11.76], [1.5, 0.24, 11.76], [1.5, 10.49, 12.28], [3.0, 1.5, 12.28], [1.5, 4.49, 12.28], [3.0, 7.49, 12.28], [1.5, 8.75, 12.81], [1.5, 2.75, 12.81], [3.0, 6.99, 14.25], [3.0, 0.99, 14.25], [3.0, 11.25, 14.77], [1.5, 2.25, 14.77], [3.0, 5.25, 14.77], [1.5, 8.25, 14.77], [3.0, 9.5, 15.3], [3.0, 3.5, 15.3], [1.5, 7.74, 16.74], [1.5, 1.74, 16.74], [1.5, 12.0, 17.26], [3.0, 3.0, 17.26], [1.5, 6.0, 17.26], [3.0, 9.0, 17.26], [1.5, 10.25, 17.79], [1.5, 4.25, 17.79], [3.0, 8.49, 19.22], [3.0, 2.49, 19.22], [3.0, 0.75, 19.75], [1.5, 3.75, 19.75], [3.0, 6.75, 19.75], [1.5, 9.75, 19.75], [3.0, 11.0, 20.28], [3.0, 5.0, 20.28], [1.5, 9.24, 21.71], [1.5, 3.24, 21.71], [1.5, 1.5, 22.24], [3.0, 4.5, 22.24], [1.5, 7.5, 22.24], [3.0, 10.5, 22.24], [1.5, 11.7, 22.72], [1.5, 5.7, 22.73], [3.0, 10.04, 24.14], [3.0, 4.04, 24.16], [3.0, 2.26, 24.63], [1.5, 5.25, 24.69], [3.01, 8.25, 24.61], [1.5, 11.27, 24.66], [3.01, 0.48, 25.09], [3.01, 6.46, 25.09], [1.5, 10.88, 26.58], [1.5, 4.87, 26.68], [1.51, 3.04, 27.09], [6.0, 6.22, 27.05], [1.49, 9.07, 26.92], [6.0, 0.18, 27.05], [1.5, 1.23, 27.51], [1.5, 7.32, 27.39], [4.5, 4.73, 6.93], [4.5, 10.73, 6.93], [4.5, 8.95, 7.49], [6.0, 11.74, 7.5], [4.5, 2.95, 7.49], [6.0, 5.74, 7.5], [4.5, 7.11, 7.86], [4.5, 1.11, 7.86], [0.0, 5.5, 9.41], [0.0, 11.5, 9.41], [0.0, 9.72, 9.9], [4.5, 0.74, 9.83], [0.0, 3.72, 9.9], [4.5, 6.73, 9.83], [0.0, 7.93, 10.37], [0.0, 1.93, 10.37], [4.5, 6.24, 11.76], [4.5, 0.24, 11.76], [4.5, 10.49, 12.28], [6.0, 1.5, 12.28], [4.5, 4.49, 12.28], [6.0, 7.49, 12.28], [4.5, 8.75, 12.81], [4.5, 2.75, 12.81], [6.0, 6.99, 14.25], [6.0, 0.99, 14.25], [6.0, 11.25, 14.77], [4.5, 2.25, 14.77], [6.0, 5.25, 14.77], [4.5, 8.25, 14.77], [6.0, 9.5, 15.3], [6.0, 3.5, 15.3], [4.5, 7.74, 16.74], [4.5, 1.74, 16.74], [4.5, 12.0, 17.26], [6.0, 3.0, 17.26], [4.5, 6.0, 17.26], [6.0, 9.0, 17.26], [4.5, 10.25, 17.79], [4.5, 4.25, 17.79], [6.0, 8.49, 19.22], [6.0, 2.49, 19.22], [6.0, 0.75, 19.75], [4.5, 3.75, 19.75], [6.0, 6.75, 19.75], [4.5, 9.75, 19.75], [6.0, 11.0, 20.28], [6.0, 5.0, 20.28], [4.5, 9.24, 21.71], [4.5, 3.24, 21.71], [4.5, 1.5, 22.24], [6.0, 4.5, 22.24], [4.5, 7.5, 22.24], [6.0, 10.5, 22.24], [4.5, 11.7, 22.72], [4.5, 5.69, 22.73], [6.0, 10.04, 24.14], [0.0, 4.04, 24.16], [0.0, 2.26, 24.62], [4.5, 5.24, 24.69], [6.0, 8.25, 24.62], [4.5, 11.26, 24.66], [6.0, 0.48, 25.09], [6.0, 6.46, 25.09], [4.5, 10.87, 26.59], [4.5, 4.86, 26.68], [4.5, 3.04, 27.12], [3.0, 6.23, 27.05], [4.51, 9.06, 26.96], [3.0, 0.18, 27.05], [4.5, 1.22, 27.56], [4.5, 7.31, 27.44], [1.75, 8.63, 46.83], [4.51, 8.64, 46.79], [3.11, 6.63, 45.11], [0.11, 6.64, 44.0], [3.1, 8.63, 42.92], [0.11, 8.64, 41.82], [4.7, 6.65, 40.16], [1.46, 6.61, 40.07], [3.13, 8.63, 36.75], [5.9, 8.64, 36.68], [4.5, 6.63, 35.01], [1.5, 6.71, 33.9], [4.49, 8.64, 32.81], [1.5, 8.66, 31.62], [0.05, 6.53, 30.16], [2.95, 6.52, 30.15], [1.75, 4.63, 46.83], [4.51, 4.64, 46.79], [3.11, 2.63, 45.11], [0.11, 2.64, 44.0], [3.1, 4.63, 42.92], [0.11, 4.64, 41.82], [4.7, 2.65, 40.16], [1.46, 2.61, 40.07], [3.13, 4.63, 36.75], [5.9, 4.64, 36.68], [4.5, 2.63, 35.01], [1.5, 2.57, 33.94], [4.5, 4.62, 32.88], [1.5, 4.6, 31.84], [0.08, 2.71, 30.11], [2.91, 2.71, 30.1], [1.75, 0.63, 46.83], [4.51, 0.64, 46.79], [3.11, 10.63, 45.11], [0.11, 10.64, 44.0], [3.1, 0.63, 42.92], [0.11, 0.64, 41.82], [4.7, 10.65, 40.16], [1.46, 10.61, 40.07], [3.13, 0.63, 36.75], [5.9, 0.64, 36.68], [4.5, 10.63, 35.01], [1.5, 10.63, 33.84], [4.5, 0.64, 32.81], [1.5, 0.64, 31.66], [0.05, 10.68, 29.92], [2.95, 10.68, 29.91]], "relaxed_positions_A": [[1.5, 4.73, 6.93], [1.5, 10.73, 6.93], [1.5, 8.95, 7.49], [3.0, 11.74, 7.5], [1.5, 2.95, 7.49], [3.0, 5.74, 7.5], [1.5, 7.11, 7.86], [1.5, 1.11, 7.86], [3.0, 5.5, 9.41], [3.0, 11.5, 9.41], [3.0, 9.72, 9.9], [1.5, 0.74, 9.83], [3.0, 3.72, 9.9], [1.5, 6.73, 9.83], [3.0, 7.93, 10.37], [3.0, 1.93, 10.37], [1.5, 6.24, 11.76], [1.5, 0.24, 11.76], [1.5, 10.49, 12.28], [3.0, 1.5, 12.28], [1.5, 4.49, 12.28], [3.0, 7.49, 12.28], [1.5, 8.75, 12.81], [1.5, 2.75, 12.81], [3.0, 6.99, 14.25], [3.0, 0.99, 14.25], [3.0, 11.25, 14.77], [1.5, 2.25, 14.77], [3.0, 5.25, 14.77], [1.5, 8.25, 14.77], [3.0, 9.5, 15.3], [3.0, 3.5, 15.3], [1.5, 7.74, 16.74], [1.5, 1.74, 16.74], [1.5, 12.0, 17.26], [3.0, 3.0, 17.26], [1.5, 6.0, 17.26], [3.0, 9.0, 17.26], [1.5, 10.25, 17.79], [1.5, 4.25, 17.79], [3.0, 8.49, 19.22], [3.0, 2.49, 19.22], [3.0, 0.75, 19.75], [1.5, 3.75, 19.75], [3.0, 6.75, 19.75], [1.5, 9.75, 19.75], [3.0, 11.0, 20.28], [3.0, 5.0, 20.28], [1.5, 9.24, 21.71], [1.5, 3.24, 21.71], [1.5, 1.5, 22.24], [3.0, 4.5, 22.24], [1.5, 7.5, 22.24], [3.0, 10.5, 22.24], [1.5, 11.75, 22.74], [1.5, 5.75, 22.75], [3.0, 10.0, 24.19], [3.0, 4.0, 24.2], [3.0, 2.26, 24.66], [1.5, 5.23, 24.74], [3.0, 8.24, 24.65], [1.5, 11.24, 24.71], [3.01, 0.52, 25.15], [3.01, 6.5, 25.14], [1.5, 10.86, 26.69], [1.5, 4.85, 26.76], [1.5, 3.06, 27.1], [6.0, 6.22, 27.11], [1.5, 9.07, 26.97], [6.0, 0.2, 27.1], [1.5, 1.29, 27.55], [1.5, 7.35, 27.44], [4.5, 4.73, 6.93], [4.5, 10.73, 6.93], [4.5, 8.95, 7.49], [6.0, 11.74, 7.5], [4.5, 2.95, 7.49], [6.0, 5.74, 7.5], [4.5, 7.11, 7.86], [4.5, 1.11, 7.86], [0.0, 5.5, 9.41], [0.0, 11.5, 9.41], [0.0, 9.72, 9.9], [4.5, 0.74, 9.83], [0.0, 3.72, 9.9], [4.5, 6.73, 9.83], [0.0, 7.93, 10.37], [0.0, 1.93, 10.37], [4.5, 6.24, 11.76], [4.5, 0.24, 11.76], [4.5, 10.49, 12.28], [6.0, 1.5, 12.28], [4.5, 4.49, 12.28], [6.0, 7.49, 12.28], [4.5, 8.75, 12.81], [4.5, 2.75, 12.81], [6.0, 6.99, 14.25], [6.0, 0.99, 14.25], [6.0, 11.25, 14.77], [4.5, 2.25, 14.77], [6.0, 5.25, 14.77], [4.5, 8.25, 14.77], [6.0, 9.5, 15.3], [6.0, 3.5, 15.3], [4.5, 7.74, 16.74], [4.5, 1.74, 16.74], [4.5, 12.0, 17.26], [6.0, 3.0, 17.26], [4.5, 6.0, 17.26], [6.0, 9.0, 17.26], [4.5, 10.25, 17.79], [4.5, 4.25, 17.79], [6.0, 8.49, 19.22], [6.0, 2.49, 19.22], [6.0, 0.75, 19.75], [4.5, 3.75, 19.75], [6.0, 6.75, 19.75], [4.5, 9.75, 19.75], [6.0, 11.0, 20.28], [6.0, 5.0, 20.28], [4.5, 9.24, 21.71], [4.5, 3.24, 21.71], [4.5, 1.5, 22.24], [6.0, 4.5, 22.24], [4.5, 7.5, 22.24], [6.0, 10.5, 22.24], [4.5, 11.75, 22.74], [4.5, 5.75, 22.75], [6.0, 10.0, 24.19], [0.0, 4.0, 24.2], [-0.0, 2.26, 24.66], [4.5, 5.22, 24.74], [6.0, 8.24, 24.65], [4.5, 11.23, 24.71], [6.0, 0.52, 25.15], [6.0, 6.5, 25.14], [4.5, 10.85, 26.7], [4.5, 4.84, 26.77], [4.5, 3.05, 27.11], [3.0, 6.22, 27.11], [4.5, 9.07, 27.0], [3.0, 0.2, 27.1], [4.5, 1.29, 27.6], [4.5, 7.35, 27.49], [1.75, 8.63, 46.9], [4.51, 8.64, 46.86], [3.11, 6.63, 45.18], [0.11, 6.64, 44.07], [3.1, 8.63, 42.99], [0.11, 8.64, 41.89], [4.71, 6.65, 40.22], [1.46, 6.62, 40.14], [3.13, 8.63, 36.82], [5.9, 8.64, 36.75], [4.5, 6.64, 35.08], [1.5, 6.67, 33.99], [4.5, 8.64, 32.88], [1.5, 8.61, 31.76], [0.06, 6.57, 30.18], [2.93, 6.56, 30.18], [1.75, 4.63, 46.9], [4.51, 4.64, 46.86], [3.11, 2.63, 45.18], [0.11, 2.64, 44.07], [3.1, 4.63, 42.99], [0.11, 4.64, 41.89], [4.71, 2.65, 40.22], [1.46, 2.62, 40.14], [3.13, 4.63, 36.82], [5.9, 4.64, 36.75], [4.5, 2.64, 35.08], [1.5, 2.61, 34.01], [4.5, 4.63, 32.93], [1.5, 4.62, 31.87], [0.11, 2.7, 30.14], [2.89, 2.7, 30.14], [1.75, 0.63, 46.9], [4.51, 0.64, 46.86], [3.11, 10.63, 45.18], [0.11, 10.64, 44.07], [3.1, 0.63, 42.99], [0.11, 0.64, 41.89], [4.71, 10.65, 40.22], [1.46, 10.62, 40.14], [3.13, 0.63, 36.82], [5.9, 0.64, 36.75], [4.5, 10.64, 35.08], [1.5, 10.63, 33.93], [4.5, 0.64, 32.88], [1.5, 0.67, 31.78], [0.1, 10.66, 30.01], [2.89, 10.66, 30.01]], "largest_force_eV_per_A": 0.05}, "notes_on_the_results": {"warnings": ["The slab of CuFeO₂ carries a field, by which its levels are put 0.13 eV higher at the interface than in its middle. The values are less sure for that."]}, "run_times": ["structure search with the learned potential PET-MAD and D3 (192 atoms): 595 s on 16 vCPUs (AMD EPYC).", "r²SCAN+rVV10 potentials and edges of a bulk crystal in our DFT code (8 atoms): 10 s on 16 vCPUs (Intel Xeon).", "HSE06 band edges of a bulk crystal in our DFT code (8 atoms): 15 s on 16 vCPUs (AMD EPYC).", "r²SCAN+rVV10 relaxation of a slab in our DFT code (192 atoms): 1,784 s on 60 vCPUs (Intel Xeon).", "r²SCAN+rVV10 single point of a slab in our DFT code (192 atoms): 487 s on 60 vCPUs (AMD EPYC).", "r²SCAN+rVV10 relaxation of a slab in our DFT code, 2 runs (48 to 144 atoms): 62 to 731 s each on 16 vCPUs (AMD EPYC).", "r²SCAN+rVV10 single point of a slab in our DFT code, 2 runs (48 to 144 atoms): 34 to 407 s each on 16 vCPUs (AMD EPYC, Intel Xeon)."]}